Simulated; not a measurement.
{"series": "Adsorption of the hydrides of Si, P, S and Cl on bare amorphous InGaZnO₄", "what_changes": "the element", "about": "These values are gathered from the members' own records, and the series may have further members that aren't given here. A pair of members is compared in the methods that have both. The methods disagree on it if two put it in opposite orders, each by more than any stated margin, and it's otherwise too close to tell if one is within that margin. Signs are counted likewise. A percentage is null where the mean size is within the margin. Agreement between methods doesn't show that they're right.", "quantities": [{"quantity": "adsorption energy, in eV", "methods_and_checks": ["Plane-wave PAW DFT, with one adsorbate in a periodic slab's cell. A learned potential proposed the poses, r²SCAN+rVV10 relaxed the best, and the other functionals took its lowest structure, which they relaxed again on metals and left as it was elsewhere, so another form may be lower in them. Each value is for the lowest structure found in which the adsorbate stays whole, counted from the clean slab and the free adsorbate, and is negative for binding. A member that reacted in every start, or in effect in its lowest structure, is missing. Reactions weren't searched for and no barrier was calculated, so a member with no remark on a lower product may be only metastable too. Members can also differ in their cell, as each one's coverage shows, and unlike surfaces in their slab's thickness and in how fully they're ended."], "members": [{"member": "SiH4", "note": "0.9 per nm²; H partly bonded to the surface's Zn at 1.86 Å; the search also met a lower product of a reaction, at -2.08 eV in r²SCAN+rVV10; its class is unchecked against measurements", "r²SCAN+rVV10": -0.62, "rev-vdW-DF2": -0.49, "RPBE-D3": -0.5, "HSE06-D3": -0.64, "ωB97M-V": -0.59}, {"member": "PH3", "note": "0.9 per nm²; P bonded to the surface's Zn at 2.38 Å; its class is unchecked against measurements", "r²SCAN+rVV10": -1.18, "rev-vdW-DF2": -1.02, "RPBE-D3": -1.04, "HSE06-D3": -1.18, "ωB97M-V": -1.1}, {"member": "H2S", "note": "0.9 per nm²; S bonded to the surface's Zn at 2.42 Å, hydrogen-bonded; the search also met a lower product of a reaction, at -2.08 eV in r²SCAN+rVV10; its class is unchecked against measurements", "r²SCAN+rVV10": -1.1, "rev-vdW-DF2": -0.96, "RPBE-D3": -0.97, "HSE06-D3": -1.1, "ωB97M-V": -1.01}, {"member": "HCl", "note": "0.9 per nm²; hydrogen-bonded, reaching below the outermost atoms; the search also met a lower product of a reaction, at -2.61 eV in r²SCAN+rVV10; its class is unchecked against measurements; its own record has a doubt. ", "r²SCAN+rVV10": -0.35, "rev-vdW-DF2": -0.21, "RPBE-D3": -0.19, "HSE06-D3": -0.28, "ωB97M-V": -0.27}], "agreement": {"margin": 0.05, "all methods": {"on_each_member's_sign": {"agree": 4, "disagree": 0}, "on_each_pair's_order": {"agree": 6, "disagree": 0}}, "rev-vdW-DF2 against r²SCAN+rVV10": {"on_each_member's_sign": {"agree": 4, "disagree": 0}, "on_each_pair's_order": {"agree": 6, "disagree": 0}, "mean_difference": 0.143, "mean_absolute_difference_as_percent_of_the_mean_size": 17.5, "mean_absolute_difference_in_changes_between_members_as_percent_of_their_mean_size": 3.0}, "RPBE-D3 against r²SCAN+rVV10": {"on_each_member's_sign": {"agree": 4, "disagree": 0}, "on_each_pair's_order": {"agree": 6, "disagree": 0}, "mean_difference": 0.138, "mean_absolute_difference_as_percent_of_the_mean_size": 16.9, "mean_absolute_difference_in_changes_between_members_as_percent_of_their_mean_size": 4.4}, "HSE06-D3 against r²SCAN+rVV10": {"on_each_member's_sign": {"agree": 4, "disagree": 0}, "on_each_pair's_order": {"agree": 6, "disagree": 0}, "mean_difference": 0.0125, "mean_absolute_difference_as_percent_of_the_mean_size": 2.8, "mean_absolute_difference_in_changes_between_members_as_percent_of_their_mean_size": 9.1}, "ωB97M-V against r²SCAN+rVV10": {"on_each_member's_sign": {"agree": 4, "disagree": 0}, "on_each_pair's_order": {"agree": 6, "disagree": 0}, "mean_difference": 0.07, "mean_absolute_difference_as_percent_of_the_mean_size": 8.6, "mean_absolute_difference_in_changes_between_members_as_percent_of_their_mean_size": 6.1}}}]}